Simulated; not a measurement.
{"formula": "ZrS2", "space_group": "P-3m1", "property": "Bader charges", "method": {"name": "r²SCAN+rVV10, with Bader's analysis of the density", "program": "our DFT code", "known_error": "In our tests on over 100 crystals, our DFT code's and VASP's mean charges of an element differed by 0.01 e in the median, and by about 0.3 e at most, in perchlorates, where our DFT code's match a calculation with all the electrons."}, "notes": ["A Bader charge is not an oxidation state: in a salt it's usually smaller, and in an alloy it also counts how the atoms share the space.", "Our own script averages the atoms' charges, and gives any maximum of the density on a bond between two like atoms of a non-metal or metalloid to those atoms.", "The remaining notes are on the crystal's structure and ground state.", "A crystal with this formula and space group has been made, but this one began from another, predicted structure, and needn't have the same arrangement of atoms.", "The gap in r²SCAN+rVV10 is typically 20 to 30% too narrow, by our tests."], "structure": {"cell": {"a": 3.674, "c": 5.862}, "sites": [["Zr", "1a", 0, 0, 0], ["S", "2d", "1/3", "2/3", 0.2461]], "relaxed_in": "r²SCAN+rVV10", "starting_structure": "a guess, made by putting other elements into another crystal's structure, and relaxing or resizing it with learned potentials"}, "values": {"mean_charges_e": {"Zr": 2.19, "S": -1.1}, "mean_basin_volumes_Å3": {"Zr": 12.3, "S": 28.1}}, "ground_state": {"method": "r²SCAN+rVV10", "program": "our DFT code", "energy_above_hull_meV_per_atom": 0, "magnetic_order": "none"}, "notes_on_the_results": {"notes": ["The remaining notes are on the crystal's structure and ground state.", "The crystal's relaxation began in space group P-3m1 with 9 atoms in the primitive cell, and ended within 0.03 Å of a smaller cell in that group."]}, "run_times": {"this_property": ["Our DFT code, r²SCAN+rVV10 single point with Bader charges (3 atoms, 700 k-points): 5 s on 4 vCPUs (AMD EPYC)."]}}